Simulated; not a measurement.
{"property": "segregation of a dopant, solute or vacancy to a planar fault", "host": "Ge", "host_structure": "diamond-cubic", "fault": "intrinsic stacking fault on (1 1 1)", "guest": "P on a site of Ge, neutral, with its carrier, as in a heavily doped crystal", "series": ["Guests on sites of Ge at the intrinsic stacking fault on (1 1 1) in diamond-cubic Ge"], "definition": "A segregation energy is that of the cell with the guest at a site, less that with it at the reference, 12.7 Å from the fault's middle. A negative one means that the fault binds the guest. The record is for this charge alone, which needn't be the stable one. The dopant's carrier stays in the cell, at 2.3×10²⁰ per cm³, so a shallow one stands for a heavily doped crystal, and not for a lone neutral dopant.", "method": "r²SCAN in VASP 6.6.1, with plane waves and PAW, in a fixed periodic cell of 192 sites, in which the faults lie 26 Å apart and the guest 13.9 Å from its images. The learned potential PET-MAD, which knows no charge, relaxed 20 starts, with the guest or its neighbours pushed off each site. r²SCAN relaxed every atom, from each ideal site, shaken and without symmetry. It took the PAW files Ge and P, and our own optimiser moved the atoms. Any Bader charges are critic2's, on VASP's grid, and any moments are within the PAW spheres. The plane waves had a cutoff of 350 eV, with Gaussian smearing of 0.05 eV, and energies are taken to zero width. It was relaxed on 3×3×1 k-points, and its energy is on 5×5×2. Each final structure was run with and without spin, on the coarser mesh, unless it had closed shells and a gap of over 0.4 eV, and the lower state kept. HSE06 and PBEsol repeated the main sites as single points on r²SCAN's structures, at 350 and 350 eV. The structures were scaled by 1.004 for PBEsol, which brings the pure host to that functional's own volume. HSE06 began from r²SCAN's spin, at the one k-point (¼, ¼, ¼) and with a coarser grid for the orbitals, and its energies add r²SCAN's change from those to its own mesh and grid. There is no spin–orbit coupling, and no vibration or temperature. Neighbours are listed out to 3.00 Å, or to 1.22 times the nearest one's distance if that is more. The clean fault's and the perfect crystal's values are from smaller cells, with their own meshes and cutoffs.", "known_errors": "No segregation energy has been checked against a measurement. Wider or longer cells moved ten guests' energies by 0.003 eV (3%) on average, and at most by 0.019. A search with about three times the starts, and harder shakes, changed one of 32 cases drawn at random by over 0.01 eV: an interstitial H, by 0.08. None of those guests had a lone pair. Any checks and tests that are quoted were made in another program, our DFT code, on like cells. On 33 cases in semiconductors, the two programs' segregation energies differed on average by 0.005 eV (2%) in r²SCAN and 0.004 (2%) in HSE06, and at most by 0.04 of 1.5 eV.", "doubts": ["Some of these results are doubtful; see the notes after them."], "segregation_energy_on_the_site_nearest_the_fault's_middle_eV": {"r2SCAN": -0.041, "HSE06": -0.043, "PBEsol": -0.031}, "agreement": "The methods agree on the sign. They span 0.012, or 31% of their mean size.", "sites": [{"height_ang": -0.41, "segregation_energy_eV": {"r2SCAN": -0.041, "HSE06": -0.043, "PBEsol": -0.031}, "r2SCAN": {"without_the_guest": {"stacking": "hexagonal", "neighbours_ang": "3 Ge at 2.462, 1 Ge at 2.476"}, "neighbours_ang": "3 Ge at 2.428, 1 Ge at 2.449", "move_off_the_site_ang": 0.01, "bader_charge_e": -0.6, "segregation_on_the_coarser_mesh_eV": -0.023}}, {"height_ang": -2.89, "segregation_energy_eV": {"r2SCAN": -0.02, "HSE06": -0.022, "PBEsol": -0.016}, "r2SCAN": {"without_the_guest": {"stacking": "hexagonal", "neighbours_ang": "3 Ge at 2.460, 1 Ge at 2.476"}, "neighbours_ang": "3 Ge at 2.431, 1 Ge at 2.447", "move_off_the_site_ang": 0.0, "bader_charge_e": -0.6, "segregation_on_the_coarser_mesh_eV": -0.009}}, {"height_ang": -3.71, "segregation_energy_eV": {"r2SCAN": -0.035}, "r2SCAN": {"without_the_guest": {"stacking": "cubic", "neighbours_ang": "4 Ge at 2.460"}, "neighbours_ang": "4 Ge at 2.429", "move_off_the_site_ang": 0.01, "bader_charge_e": -0.6, "segregation_on_the_coarser_mesh_eV": -0.022}}, {"height_ang": -10.27, "segregation_energy_eV": {"r2SCAN": -0.005}, "r2SCAN": {"without_the_guest": {"stacking": "cubic", "neighbours_ang": "4 Ge at 2.459"}, "neighbours_ang": "4 Ge at 2.431", "move_off_the_site_ang": 0.01, "bader_charge_e": -0.6, "segregation_on_the_coarser_mesh_eV": 0.0}}, {"height_ang": -12.73, "role": "the reference", "stands_at_eV": 0.0, "r2SCAN": {"without_the_guest": {"stacking": "cubic", "neighbours_ang": "4 Ge at 2.459"}, "neighbours_ang": "4 Ge at 2.431", "move_off_the_site_ang": 0.0, "bader_charge_e": -0.6}}], "relaxation_volume_at_the_reference_from_the_cell's_pressure_r2SCAN_ang3": 2.8, "clean_fault_r2SCAN": {"energy_mJ_per_m2": 77.3, "expansion_along_the_normal_ang": 0.038, "volume_for_each_site_ang3": 22.94}, "perfect_crystal_r2SCAN": {"space_group": "Fd-3m (227)", "unstrained_cell_to_which_the_indices_refer": {"a_ang": 5.68, "b_ang": 5.68, "c_ang": 5.68, "alpha": 90.0, "beta": 90.0, "gamma": 90.0}, "bulk_modulus_at_fixed_shape_and_sites_GPa": 73, "unstrained_gap_on_its_own_denser_mesh_eV": 0.37}, "structures_r2SCAN": {"about": "The atoms are those nearest the guest, in Å from it, with z along the fault's normal.", "cell_ang": [[12.049, -6.957, 0.0], [0.0, 13.913, 0.0], [0.0, 0.0, 26.272]], "at_a_height_of_-0.41_ang": ["P 0.000 0.000 0.000", "Ge 1.984 1.145 0.806", "Ge 0.000 -2.290 0.806", "Ge -1.984 1.145 0.806", "Ge 0.000 0.000 -2.449", "Ge 1.982 3.480 -0.023", "Ge -2.023 -3.456 -0.024", "Ge 2.023 -3.456 -0.024", "Ge -4.005 -0.024 -0.024", "Ge -1.981 3.480 -0.024", "Ge 4.005 -0.024 -0.023", "Ge 1.993 1.151 3.295", "Ge 0.000 -2.300 3.295", "Ge -1.992 1.151 3.295", "Ge 2.019 1.165 -3.281", "Ge -2.018 1.165 -3.281", "Ge 0.000 -2.331 -3.281", "Ge 0.000 0.000 4.141"], "at_the_reference": ["P 0.000 0.000 0.000", "Ge 1.985 1.146 -0.807", "Ge 0.000 -2.293 -0.807", "Ge 0.001 0.000 2.431", "Ge -1.985 1.146 -0.807", "Ge 1.986 1.147 -3.281", "Ge 0.000 -2.293 -3.281", "Ge -1.987 1.147 -3.282", "Ge 1.987 3.480 0.016", "Ge 4.007 -0.020 0.016", "Ge -2.020 -3.460 0.016", "Ge 2.021 -3.460 0.016", "Ge -4.007 -0.020 0.016", "Ge -1.986 3.480 0.015", "Ge -2.018 -1.165 3.261", "Ge 0.000 2.331 3.261", "Ge 2.019 -1.165 3.262"]}, "notes_on_the_results": {"doubts": ["In HSE06 a structure had a closed gap at its one k-point."]}, "run_times": ["r²SCAN relaxation of the perfect crystal, in VASP (2 atoms): 169 s on 16 vCPUs (AMD EPYC).", "r²SCAN relaxation of a fault, with single points of it and of the perfect crystal, in VASP (16 atoms): 243 s on 32 vCPUs (AMD EPYC).", "a search of a guest's sites and forms on the learned potential PET-MAD (192 atoms): 71 s on 16 vCPUs (AMD EPYC).", "r²SCAN runs of the wide cell without a guest, in VASP, 2 runs (192 atoms): 1,937 to 3,883 s each on 32 vCPUs (AMD EPYC).", "r²SCAN relaxation and single point of a guest at one site, in VASP, 5 runs (192 atoms): 4,846 to 8,089 s each on 32 vCPUs (AMD EPYC, Intel Xeon).", "HSE06 single points on r²SCAN's structures, in VASP, 3 runs (192 atoms): 1,659 to 1,805 s each on 32 vCPUs (AMD EPYC, Intel Xeon).", "PBEsol search for the perfect crystal's volume, in VASP (2 atoms): 15 s on 16 vCPUs (AMD EPYC).", "PBEsol single points on r²SCAN's structures, in VASP, 3 runs (192 atoms): 3,523 to 5,467 s each on 32 vCPUs (AMD EPYC, Intel Xeon)."]}